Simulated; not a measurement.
{"formula": "CuMnTe4", "space_group": "P2_1/c", "property": "plasma frequency and Fermi velocity", "method": {"name": "r²SCAN+rVV10", "program": "The DFT code and BoltzTraP2 26.3.1", "known_error": "In our tests on 28 metals, its plasma frequencies missed the measured ones by 13% in the median and were mostly too high, most of all in the magnets Fe and FeSn, at 1.7 and 2.6 times the measured."}, "notes": ["BoltzTraP2 interpolated the bands from 501 irreducible k-points. The sums over the Fermi surface are at 300 K, without spin–orbit coupling. The plasma frequency is Drude's, unscreened. All electrons are taken to have one mean free path λ, which isn't calculated. Correlations that make electrons heavier are left out.", "These are the figures of the magnetic order that is given, and can change much with that order.", "The remaining notes are on the crystal's structure and ground state.", "r²SCAN+rVV10 can give a metal moments that are too large, or that the real one lacks, and can choose the wrong order."], "values": {"plasma_frequency_eV": 2.48, "rms_fermi_velocity_1e5_m_per_s": 4.25, "resistivity_times_mean_free_path_1e-16_ohm_m2": 36.1, "lowest_plasma_frequency_eV": 2.29, "highest_plasma_frequency_eV": 2.58, "resistivity_times_mean_free_path_along_best_axis_1e-16_ohm_m2": 33.8, "resistivity_times_mean_free_path_along_worst_axis_1e-16_ohm_m2": 41.4, "spin_polarisation_of_current_percent": 67}, "structure": {"cell": {"a": 6.718, "b": 6.733, "c": 6.735, "beta": 89.88}, "sites": [["Cu", "2a", 0, 0, 0], ["Mn", "2d", 0.5, 0, 0.5], ["Te", "4e", 0.1144, 0.1215, 0.6214], ["Te", "4e", 0.3739, 0.6163, 0.6155]], "relaxed_in": "r²SCAN+rVV10", "starting_structure": "a guess, made by putting other elements into another crystal's structure, and relaxing or resizing it with learned potentials"}, "ground_state": {"method": "r²SCAN+rVV10", "program": "dft", "energy_above_hull_meV_per_atom": 21, "magnetic_order": "ferromagnetic"}, "notes_on_the_results": {"notes": ["The plasma frequency is 2.58 eV at 18° from the normal to the ab plane, 2.56 along b and 2.29 at 18° from a, with a root mean square of 2.48.", "The resistivity times λ is 33.8 × 10⁻¹⁶ Ω m² along b, 34.2 at 18° from the normal to the ab plane and 41.4 at 18° from a, with a harmonic mean of 36.1.", "The mean plasma frequency is 2.27 eV for the majority spin and 1.00 eV for the minority spin, which add in squares. In these sums the two spins have 0.29 and 0.04 states per eV and atom, with root-mean-square velocities of 4.16 and 4.84 × 10⁵ m/s. With one relaxation time, the current's spin polarisation is 67%, in favour of the majority spin."]}, "run_times": {"this_property": ["r²SCAN+rVV10 single point with band energies, 5 runs (12 atoms, 288 k-points, spin-polarised): from 52 s (bands at 78 k-points) to 1.7 min (bands at 501 k-points) on 16 vCPUs, summing to 7.2 min.", "BoltzTraP2, band interpolation and Boltzmann transport, 3 runs (12 atoms, 9 bands): from 4 s (78 irreducible k-points) to 4 s (501 irreducible k-points) on 4 vCPUs (Intel Xeon), summing to 12 s.", "Together these used 1.9 vCPU-hours."]}}